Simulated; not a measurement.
{"series": "Single impacts of F on bare Si(100), with buckled dimers (p(2×2)), along the normal, aimed at point 1 of an evenly scattered sequence", "what_changes": "the impact's energy", "about": "These values are gathered from the members' own records, and the series may have further members that aren't given here. A pair of members is compared in the methods that have both. The methods disagree on it if two put it in opposite orders, each by more than any stated margin, and it's otherwise too close to tell if one is within that margin. Signs are counted likewise. A percentage is null where the mean size is within the margin. Agreement between methods doesn't show that they're right.", "quantities": [{"quantity": "the share of its energy that the projectile takes away, in %", "methods_and_checks": ["Each value is from one trajectory of a neutral atom into a slab at rest, by Born–Oppenheimer dynamics in VASP in the functional that is named. It hasn't been checked against measurements. The periodic cells are small, which can change what leaves and the damage. Such cells were tested against much larger ones with Ar, on a learned potential. Where either cell lost an atom off its top, both lost as many in about 70%. The counts of broken bonds differed by 28% of their mean. Bonds are judged by distance."], "members": [{"member": "5 eV", "note": "In r²SCAN: The F stays, and once relaxed lies 2.5 Å beneath the host's top, bonded to 1 Si (1.76 Å). Nothing leaves within 243 fs. Once relaxed, atoms of the slab that have moved by over 1 Å: 2 Si (the deepest began 0.7 Å beneath the host's top). The furthest move is 2.10 Å. Bonds between its remaining atoms that are broken: 1 Si–Si. New ones: 2 Si–Si (2.48 to 2.49 Å). Its own record lists a doubt.", "r²SCAN": 0.0}, {"member": "25 eV", "note": "In r²SCAN: The F stays, and once relaxed lies 4.0 Å beneath the host's top, bonded to 1 Si (1.65 Å). Nothing leaves within 581 fs. Once relaxed, atoms of the slab that have moved by over 1 Å: 4 Si (the deepest began 3.0 Å beneath the host's top). The furthest move is 2.15 Å. Bonds between its remaining atoms that are broken: 4 Si–Si. New ones: 6 Si–Si (2.30 to 2.64 Å). Its own record lists a doubt.", "r²SCAN": 0.0}]}, {"quantity": "the projectile's greatest depth beneath the host's highest atom, in Å", "methods_and_checks": ["Each value is from one trajectory of a neutral atom into a slab at rest, by Born–Oppenheimer dynamics in VASP in the functional that is named. It hasn't been checked against measurements."], "members": [{"member": "5 eV", "note": "Its own record lists a doubt.", "r²SCAN": 2.75}, {"member": "25 eV", "note": "Its own record lists a doubt.", "r²SCAN": 5.54}]}, {"quantity": "the greatest kinetic energy of any of the slab's atoms, in eV", "methods_and_checks": ["Each value is from one trajectory of a neutral atom into a slab at rest, by Born–Oppenheimer dynamics in VASP in the functional that is named. It hasn't been checked against measurements."], "members": [{"member": "5 eV", "note": "Its own record lists a doubt.", "r²SCAN": 1.46}, {"member": "25 eV", "note": "Its own record lists a doubt.", "r²SCAN": 8.32}]}, {"quantity": "the potential energy at the step with the greatest force on the projectile, in eV", "methods_and_checks": ["Single points in VASP on structures from one r²SCAN trajectory for each member, counted from the slab at rest and the projectile far away. All the methods share those structures, and what an impact leaves is partly chance, so their agreement doesn't make a jump between members a trend. No such energy has been checked against a measurement."], "members": [{"member": "5 eV", "note": "Its own record lists a doubt.", "r²SCAN": -0.84, "r²SCAN+rVV10": -0.92, "PBEsol": -1.44, "RPBE": -0.44}, {"member": "25 eV", "note": "Its own record lists a doubt.", "r²SCAN": 5.19, "r²SCAN+rVV10": 5.12, "PBEsol": 4.62, "RPBE": 5.84}], "agreement": {"margin": 0.2, "all methods": {"on_each_member's_sign": {"agree": 2, "disagree": 0}, "on_each_pair's_order": {"agree": 1, "disagree": 0}}, "r²SCAN+rVV10 against r²SCAN": {"on_each_member's_sign": {"agree": 2, "disagree": 0}, "on_each_pair's_order": {"agree": 1, "disagree": 0}, "mean_difference": -0.075, "mean_absolute_difference_as_percent_of_the_mean_size": 2.5, "mean_absolute_difference_in_changes_between_members_as_percent_of_their_mean_size": 0.2}, "PBEsol against r²SCAN": {"on_each_member's_sign": {"agree": 2, "disagree": 0}, "on_each_pair's_order": {"agree": 1, "disagree": 0}, "mean_difference": -0.585, "mean_absolute_difference_as_percent_of_the_mean_size": 19.4, "mean_absolute_difference_in_changes_between_members_as_percent_of_their_mean_size": 0.5}, "RPBE against r²SCAN": {"on_each_member's_sign": {"agree": 2, "disagree": 0}, "on_each_pair's_order": {"agree": 1, "disagree": 0}, "mean_difference": 0.525, "mean_absolute_difference_as_percent_of_the_mean_size": 17.4, "mean_absolute_difference_in_changes_between_members_as_percent_of_their_mean_size": 4.1}}}, {"quantity": "the lasting energy of the relaxed slab and of all that left it, in eV", "methods_and_checks": ["Single points in VASP on structures from one r²SCAN trajectory for each member, counted from the slab at rest and the projectile far away. All the methods share those structures, and what an impact leaves is partly chance, so their agreement doesn't make a jump between members a trend. No such energy has been checked against a measurement. The periodic cells are small, which can change what leaves and the damage. Such cells were tested against much larger ones with Ar, on a learned potential. Where either cell lost an atom off its top, both lost as many in about 70%. The counts of broken bonds differed by 28% of their mean. Bonds are judged by distance."], "members": [{"member": "5 eV", "note": "One k-point couples the damage to its periodic images, so each method's value includes +0.24 eV, by which a shifted 2×2 mesh changes r²SCAN's on the same structures. Its own record lists a doubt.", "r²SCAN": -0.59, "r²SCAN+rVV10": -0.73, "PBEsol": -1.48, "RPBE": -0.2}, {"member": "25 eV", "note": "One k-point couples the damage to its periodic images, so each method's value includes +0.87 eV, by which a shifted 2×2 mesh changes r²SCAN's on the same structures. Its own record lists a doubt.", "r²SCAN": -1.59, "r²SCAN+rVV10": -1.71, "PBEsol": -2.38, "RPBE": -1.05}], "agreement": {"margin": 0.3, "all methods": {"on_each_member's_sign": {"agree": 1, "disagree": 0, "too_close_to_tell": 1}, "on_each_pair's_order": {"agree": 1, "disagree": 0}}, "r²SCAN+rVV10 against r²SCAN": {"on_each_member's_sign": {"agree": 2, "disagree": 0}, "on_each_pair's_order": {"agree": 1, "disagree": 0}, "mean_difference": -0.13, "mean_absolute_difference_as_percent_of_the_mean_size": 11.9, "mean_absolute_difference_in_changes_between_members_as_percent_of_their_mean_size": 2.0}, "PBEsol against r²SCAN": {"on_each_member's_sign": {"agree": 2, "disagree": 0}, "on_each_pair's_order": {"agree": 1, "disagree": 0}, "mean_difference": -0.84, "mean_absolute_difference_as_percent_of_the_mean_size": 77.1, "mean_absolute_difference_in_changes_between_members_as_percent_of_their_mean_size": 10.0}, "RPBE against r²SCAN": {"on_each_member's_sign": {"agree": 1, "disagree": 0, "too_close_to_tell": 1}, "on_each_pair's_order": {"agree": 1, "disagree": 0}, "mean_difference": 0.465, "mean_absolute_difference_as_percent_of_the_mean_size": 42.7, "mean_absolute_difference_in_changes_between_members_as_percent_of_their_mean_size": 15.0}}}]}